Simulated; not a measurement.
{"formula": "BaZnSi3O8", "space_group": "P-1", "property": "dielectric response", "method": {"name": "r²SCAN perturbation theory, at 0 K", "program": "dft", "known_error": "In our tests against measurements, in r²SCAN, electronic permittivities of main-group and closed-shell compounds were typically 4% too high (65 crystals), and static ones under 20 were 4% off (85, mostly measured at room temperature)."}, "notes": ["The indices and the reflectance, at normal incidence, hold well below the gap and above the vibrations, and the polarisability is by Clausius and Mossotti's relation. A single permittivity is a mean over directions, and the single index and the reflectance follow from the mean electronic permittivity. The principal indices are listed lowest first, and the birefringence is their spread.", "Tensors have x along a and y in the plane of a and b, and a Born tensor is that of the atom at its site's listed position, with a row for each direction of the field. An element's sites are numbered in the structure's order.", "The listed frequencies are harmonic, at Γ and transverse, with each degenerate set given once. Stability away from Γ wasn't calculated.", "The remaining notes are on the crystal's structure and ground state.", "The gap in r²SCAN is typically 20 to 30% too narrow, by our tests."], "structure": {"cell": {"a": 7.306, "b": 7.583, "c": 8.189, "alpha": 113.33, "beta": 103.96, "gamma": 102.53}, "sites": [["Ba", "2i", 0.1301, 0.2878, 0.2592], ["Zn", "2i", 0.2136, 0.8201, 0.2044], ["Si", "2i", 0.2491, 0.1846, 0.8364], ["Si", "2i", 0.3314, 0.5842, 0.8291], ["Si", "2i", 0.366, 0.8063, 0.5907], ["O", "2i", 0.0424, 0.1288, 0.8703], ["O", "2i", 0.1993, 0.6743, 0.9442], ["O", "2i", 0.2553, 0.6948, 0.3632], ["O", "2i", 0.2701, 0.3357, 0.7408], ["O", "2i", 0.2688, 0.9724, 0.6996], ["O", "2i", 0.29, 0.6122, 0.6365], ["O", "2i", 0.3942, 0.1037, 0.3266], ["O", "2i", 0.4261, 0.3061, 0.0499]], "relaxed_in": "r²SCAN", "starting_structure": "a guess, made by putting other elements into another crystal's structure, and relaxing or resizing it with learned potentials"}, "values": {"static_permittivity": 6.77, "electronic_permittivity": 2.61, "ionic_permittivity": 4.16, "refractive_index": 1.62, "principal_refractive_indices": [1.601, 1.618, 1.629], "birefringence": 0.028, "reflectance_below_the_gap": 0.055, "electronic_polarisability_Å3_per_formula_unit": 15.8, "static_permittivity_tensor": [[7.46, 0.54, -0.35], [0.54, 6.69, -0.26], [-0.35, -0.26, 6.17]], "electronic_permittivity_tensor": [[2.6, -0.03, 0.03], [-0.03, 2.64, 0.01], [0.03, 0.01, 2.6]], "born_charges_e": [{"site": "Ba", "mean": 2.66, "tensor": [[2.55, -0.25, 0.12], [-0.23, 2.81, 0.15], [0.11, 0.16, 2.61]]}, {"site": "Zn", "mean": 2.02, "tensor": [[1.94, -0.01, 0.08], [-0.03, 2.0, -0.09], [0.1, -0.17, 2.13]]}, {"site": "Si1", "mean": 3.24, "tensor": [[3.34, -0.03, -0.05], [0.07, 3.42, 0.11], [-0.09, 0.32, 2.95]]}, {"site": "Si2", "mean": 3.2, "tensor": [[3.23, 0.04, -0.03], [-0.09, 3.35, -0.09], [0.05, -0.16, 3.02]]}, {"site": "Si3", "mean": 3.15, "tensor": [[3.11, 0.03, 0.03], [0.05, 2.97, 0.02], [-0.04, 0.02, 3.37]]}, {"site": "O1", "mean": -1.82, "tensor": [[-2.37, -0.17, 0.02], [-0.18, -1.62, -0.02], [-0.01, -0.03, -1.48]]}, {"site": "O2", "mean": -1.74, "tensor": [[-2.1, 0.28, 0.35], [0.27, -1.25, -0.02], [0.35, 0.01, -1.88]]}, {"site": "O3", "mean": -1.76, "tensor": [[-1.1, -0.01, -0.14], [0.02, -1.89, 0.23], [-0.19, 0.14, -2.3]]}, {"site": "O4", "mean": -1.72, "tensor": [[-1.12, 0.05, 0.03], [0.04, -2.78, 0.04], [0.05, 0.04, -1.26]]}, {"site": "O5", "mean": -1.82, "tensor": [[-2.02, 0.62, 0.7], [0.65, -1.79, -0.68], [0.71, -0.67, -1.65]]}, {"site": "O6", "mean": -1.86, "tensor": [[-1.2, -0.2, 0.1], [-0.23, -2.3, 0.62], [0.13, 0.58, -2.09]]}, {"site": "O7", "mean": -1.76, "tensor": [[-2.17, -0.1, -0.48], [-0.14, -1.73, -0.21], [-0.43, -0.15, -1.39]]}, {"site": "O8", "mean": -1.78, "tensor": [[-2.11, -0.25, -0.73], [-0.21, -1.19, -0.07], [-0.74, -0.11, -2.03]]}], "infrared_active_frequencies_cm-1": [68, 79, 104, 113, 142, 161, 171, 182, 184, 233, 266, 273, 304, 319, 338, 362, 400, 407, 428, 443, 469, 480, 495, 537, 620, 643, 723, 751, 936, 973, 997, 1038, 1064, 1076, 1090, 1120], "permittivity_that_each_adds": [0.73, 0.03, 0.37, 0.37, 0.21, 0.04, 0.29, 0.23, 0.31, 0.02, 0.09, 0.05, 0.02, 0.02, 0.01, 0.04, 0.02, 0.16, 0.04, 0.13, 0.15, 0.06, 0.1, 0.04, 0.05, 0.05, 0.01, 0.02, 0.12, 0.11, 0.08, 0.03, 0.07, 0.02, 0.03, 0.04], "other_optical_frequencies_cm-1": [50, 61, 74, 90, 97, 118, 121, 140, 142, 154, 176, 193, 210, 248, 277, 282, 323, 332, 374, 386, 419, 432, 453, 475, 491, 510, 538, 574, 701, 707, 794, 940, 979, 990, 1016, 1025, 1075, 1084, 1117], "highest_polar_longitudinal_frequency_cm-1": 1179}, "measured": ["Measured on BaZnSi3O8 (plagioclase type, P21/c): static permittivity 6.6 (ceramic, microwave, 15.4 GHz).", "Measured on BaZnSi3O8 (plagioclase): static permittivity 6.6 (ceramic, at 15.4 GHz, sintered at 1100 C)."], "ground_state": {"method": "r²SCAN", "program": "dft", "energy_above_hull_meV_per_atom": 0, "magnetic_order": "none"}, "notes_on_the_results": {"notes": ["Of the 4.16 that the ions add to the mean permittivity, 0.73 comes from the vibration at 68 cm⁻¹ (kinetic energy 53% Ba, 26% O and 15% Zn), 0.37 from that at 113 cm⁻¹ (53% Ba, 28% O and 11% Si) and 0.37 from that at 104 cm⁻¹ (48% O, 32% Ba and 14% Si). The polar vibrations' mean frequency, weighted by what each adds and taken over inverse squares, is 124 cm⁻¹.", "The lowest optical vibration's kinetic energy is 57% Ba and 28% O, and the highest one's 83% O and 17% Si.", "The structure's symmetry forbids piezoelectricity."]}, "run_times": {"this_property": ["r²SCAN DFPT Γ-point phonons, permittivity and Born charges with their ground state (26 atoms, 36 k-points, further k-points of its own for the field's response): 1.7 min on 16 vCPUs (AMD EPYC)."]}}